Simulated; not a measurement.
{"material": "Fm-3m Ni(111) on P6₃mc CdSe(10-10)", "family": "metals on semiconductors and insulators", "design": {"substrate": "CdSe", "film": "Ni", "fit": 1}, "method": "One abrupt interface between two stoichiometric slabs in vacuum, at 0 K, with the film strained to the substrate. Indices are on the axes of each space group's standard setting. Each crystal was relaxed beforehand in r²SCAN+rVV10 in VASP. The learned potential PET-MAD ranked its faces and endings, and with D3 chose the arrangement, and but for magnetic metals and some other magnets set the film's thinning and inner displacements and each slab's far face, which DFT holds as they are. r²SCAN+rVV10 in our DFT code (PAW, 480 eV, dipole correction) relaxed up to 6 Å on each side of the interface, and the same atoms of each slab alone, for up to three pairs of endings. The values are those of the pair with the highest work of separation less the cost of its two cuts, which is the potential's less what the bare slabs gain in DFT. Band edges are those of the unstrained bulk crystals in HSE06, plus any spin–orbit shift from r²SCAN in VASP, lined up by the atoms' potentials in each slab's middle, and followed to the interface along any field there.", "check_against_measurements": {"summary": "The barriers were compared with published measurements on 249 pairs, whatever face was measured and with a pair's two barriers related by its measured gap, and were 0.45 eV off for electrons and 0.53 for holes (root mean square), with the largest misses on wide gaps. Their differences between two substrates under one metal beat predicting none, though for electrons only narrowly without the gaps of over 5 eV, but those between two metals on one substrate didn't: they were 0.44 eV off against 0.38, though 70% of those measured at 0.2 eV or more had the right sign. The works were compared with those of 62 pairs, mostly from liquid drops on ceramics or glass and then raised by 28% (the median by which the solid metals' calculated surface energies exceed their liquids' measured surface tensions), and were 0.76 J/m² too high on average, most of all on nitrides, SiC and diamond, and their differences were worse than predicting none (1.04 against 0.54 J/m²). The dipole is unchecked. Where two metals' barriers were calculated to differ by 0.65 eV or more, the measured difference was typically a third of that, so a ranking of metals is the calculation's, and may not hold in real contacts. The 25 electron barriers that were calculated at 0.6 eV or less, with 1.5 eV or more for holes, were 0.5 eV too low on average. About a fifth of the library was added after this comparison: most of its magnets, ordered alloys and semimetals, every crystal of over 24 atoms, and those with Pr, Nd or a noble gas. Eleven electron barriers with those metals, seven of them Cr's, were then 0.77 eV off, or 0.43 without Cr on BN, which was 2.2 eV too low. Three more were stopped unfinished.", "properties": {"electron barrier": {"bar": "missed, with an error in a change of substrate of 0.63 eV, against a bar of 0.40 and 1.31 for predicting no change", "least_change_taken_as_resolved": "0.65 eV"}, "hole barrier": {"bar": "missed, with an error in a change of substrate of 0.80 eV, against a bar of 0.40 and 1.71 for predicting no change", "least_change_taken_as_resolved": "0.8 eV"}}, "failed": {"a barrier's change between two metals on one substrate": "an error of 0.44 eV, against a bar of 0.40 and 0.38 for predicting no change", "work of separation": "an error in a change of 1.04 J/m², against a bar of 0.45 and 0.54 for predicting no change"}}, "known_limit": "Against measurements of liquid metals on crystals with a gap, this method's works of separation did worse than predicting no change. They are those of ideal, clean faces, and can be many times the measured ones, above all on diamond, SiC and nitrides.", "warnings": ["Nothing tests how far the two crystals would react in time, or whether this interface could be grown. Other faces, endings or oxygen contents can give very different values."], "caution": "Some of these results are doubtful; see the notes after them.", "substrate": {"formula": "CdSe", "space_group": "P6_3mc", "lattice_lengths_A": [4.328, 4.328, 7.049], "face": "(10-10)", "cells_in_the_ending": 1, "outer_planes_before_relaxing": "CdSe, CdSe at 1.2 Å", "on_the_relaxed_bare_face": "each element's outermost atom lies at a depth of 0.0 Å for Se and 0.8 Å for Cd", "hse06_gap_eV": 1.46, "r2scan_rvv10_gap_without_spin_orbit_coupling_eV": 1.08, "spin_orbit_coupling_included": true, "bare_ionisation_energy_eV": 6.23, "bare_electron_affinity_eV": 4.77}, "film": {"formula": "Ni", "space_group": "Fm-3m", "lattice_lengths_A": [3.469, 3.469, 3.469], "face": "(111)", "cells_in_the_ending": 1, "outer_planes_before_relaxing": "Ni, Ni at 2.0 Å", "note": "The lattice lengths are the unstrained crystal's, and the bare levels the strained film's.", "bare_work_function_eV": 5.04}, "fit": "6 cells of Ni(111) on 1 of CdSe(10-10), with [1-21] along [1-210], in 30.5 Å² and 60 atoms; the film is strained by +1.9% and −4.2% in the plane and +1.3% along its normal", "values": {"electron_barrier_eV": 0.03, "hole_barrier_eV": 1.43, "work_of_separation_J_per_m2": 1.47, "shortest_distance_across_A": 2.4, "interface_dipole_eV": 0.24}, "standard_errors": {"electron_barrier_eV": 0.2, "hole_barrier_eV": 0.2, "interface_dipole_eV": 0.2}, "definitions": {"electron_barrier_eV": "The substrate's conduction edge less the Fermi level.", "hole_barrier_eV": "The Fermi level less the substrate's valence edge.", "work_of_separation_J_per_m2": "The energy to part the interface into two relaxed slabs, with the film still strained.", "shortest_distance_across_A": "The shortest distance between an atom of the substrate and one of the film.", "interface_dipole_eV": "How far joining raises the film's levels against the substrate's, from where a common vacuum level puts them.", "standard_errors": "Rough allowances for tied endings, a field in a slab, charge in r²SCAN's bands or a semimetal's gap on the k-mesh. They aren't statistical, and leave out the method's own error."}, "search": ["the learned potential PET-MAD, with D3's dispersion, relaxed 32 placings, and has a work of separation of 1.69 J/m² for this one", "CdSe ends, before relaxing and in one cell of its face, in CdSe, CdSe at 1.2 Å", "in the search, ferromagnetic Ni kept its bulk's structure throughout"], "other_endings": [], "bonding": "shortest distance across 2.40 Å (Ni–Se, the film's atom first); contacts within 1.17 times their covalent radii and 0.7 Å of both atoms' shortest: Ni–Se 9.8 per nm² at 2.40–2.49 Å, Ni–Cd 13.1 per nm² at 2.53–3.09 Å", "structure": {"cell_A": [[4.328, 0.0, 0.0], [0.0, 7.049, 0.0], [0.0, 0.0, 46.08]], "symbols": "Cd Se Cd Se Cd Se Cd Se Cd Se Cd Se Cd Se Cd Se Cd Se Cd Se Cd Se Cd Se Ni Ni Ni Ni Ni Ni Ni Ni Ni Ni Ni Ni Ni Ni Ni Ni Ni Ni Ni Ni Ni Ni Ni Ni Ni Ni Ni Ni Ni Ni Ni Ni Ni Ni Ni Ni", "substrate_atoms": 24, "positions_from_the_learned_potential_A": [[2.17, 6.54, 7.67], [2.16, 4.15, 6.83], [0.0, 3.52, 8.18], [0.0, 0.8, 8.3], [0.0, 7.0, 10.82], [4.33, 4.35, 10.73], [2.16, 3.52, 12.01], [2.16, 0.87, 12.01], [2.16, 7.05, 14.51], [2.16, 4.39, 14.51], [0.0, 3.52, 15.76], [0.0, 0.87, 15.76], [4.33, 7.05, 18.26], [4.33, 4.39, 18.26], [2.16, 3.52, 19.51], [2.16, 0.87, 19.51], [2.16, 7.05, 22.01], [2.16, 4.39, 22.01], [4.32, 3.39, 23.09], [4.32, 0.79, 23.37], [4.26, 6.96, 25.93], [0.12, 4.39, 25.53], [2.3, 3.86, 26.88], [2.1, 0.96, 27.16], [2.07, 5.74, 39.25], [2.8, 4.56, 37.22], [1.35, 4.56, 35.19], [2.07, 5.74, 33.16], [2.8, 4.56, 31.13], [1.35, 4.56, 29.11], [2.07, 1.04, 39.25], [2.8, 6.91, 37.22], [1.35, 6.91, 35.19], [2.07, 1.04, 33.16], [2.8, 6.91, 31.13], [1.35, 6.91, 29.11], [4.24, 6.91, 39.25], [0.63, 5.74, 37.22], [3.52, 5.74, 35.19], [4.24, 6.91, 33.16], [0.63, 5.74, 31.13], [3.52, 5.74, 29.11], [2.07, 3.39, 39.25], [2.8, 2.22, 37.22], [1.35, 2.22, 35.19], [2.07, 3.39, 33.16], [2.8, 2.22, 31.13], [1.35, 2.22, 29.11], [4.24, 2.22, 39.25], [0.63, 1.04, 37.22], [3.52, 1.04, 35.19], [4.24, 2.22, 33.16], [0.63, 1.04, 31.13], [3.52, 1.04, 29.11], [4.24, 4.56, 39.25], [0.63, 3.39, 37.22], [3.52, 3.39, 35.19], [4.24, 4.56, 33.16], [0.63, 3.39, 31.13], [3.52, 3.39, 29.11]], "relaxed_positions_A": [[2.17, 6.54, 7.67], [2.16, 4.15, 6.83], [0.0, 3.52, 8.18], [0.0, 0.8, 8.3], [0.0, 7.0, 10.82], [4.33, 4.35, 10.73], [2.16, 3.52, 12.01], [2.16, 0.87, 12.01], [2.16, 7.05, 14.51], [2.16, 4.39, 14.51], [0.0, 3.52, 15.76], [0.0, 0.87, 15.76], [4.33, 7.05, 18.26], [4.33, 4.39, 18.26], [2.16, 3.52, 19.51], [2.16, 0.87, 19.51], [2.16, 7.05, 22.01], [2.16, 4.39, 22.01], [4.32, 3.4, 23.1], [4.32, 0.79, 23.33], [4.29, 6.96, 25.89], [0.12, 4.38, 25.53], [2.3, 3.9, 26.97], [2.13, 0.98, 27.09], [1.99, 5.74, 39.22], [2.71, 4.57, 37.2], [1.27, 4.57, 35.17], [2.03, 5.74, 33.15], [2.8, 4.56, 31.19], [1.39, 4.58, 29.23], [1.99, 1.04, 39.22], [2.71, 6.91, 37.2], [1.27, 6.91, 35.17], [2.03, 1.04, 33.14], [2.78, 6.91, 31.14], [1.38, 6.89, 29.06], [4.16, 6.91, 39.22], [0.55, 5.74, 37.2], [3.44, 5.74, 35.17], [4.2, 6.92, 33.15], [0.62, 5.75, 31.13], [3.55, 5.71, 29.15], [1.99, 3.39, 39.22], [2.71, 2.22, 37.2], [1.27, 2.22, 35.17], [2.04, 3.39, 33.16], [2.79, 2.21, 31.16], [1.4, 2.23, 29.09], [4.16, 2.22, 39.22], [0.55, 1.04, 37.2], [3.44, 1.04, 35.17], [4.2, 2.21, 33.15], [0.61, 1.04, 31.1], [3.57, 1.03, 29.11], [4.16, 4.57, 39.22], [0.55, 3.39, 37.2], [3.44, 3.39, 35.17], [4.21, 4.57, 33.17], [0.64, 3.38, 31.15], [3.59, 3.4, 29.22]], "largest_force_eV_per_A": 0.051}, "notes_on_the_results": {"warnings": ["The Fermi level has reached r²SCAN's own conduction band, whose carriers hold it back, so the barriers are less sure. The edges are read just behind the relaxed atoms."]}, "run_times": ["structure search with the learned potential PET-MAD and D3 (60 atoms): 102 s on 16 vCPUs (AMD EPYC).", "r²SCAN+rVV10 potentials and edges of a bulk crystal in our DFT code (4 atoms): 6 s on 16 vCPUs (AMD EPYC).", "HSE06 band edges of a bulk crystal in our DFT code (4 atoms): 26 s on 16 vCPUs (Intel Xeon).", "r²SCAN+rVV10 relaxation of a slab in our DFT code, 3 runs (24 to 60 atoms): 26 to 360 s each on 16 vCPUs (AMD EPYC).", "r²SCAN+rVV10 single point of a slab in our DFT code, 3 runs (24 to 60 atoms): 63 to 608 s each on 16 vCPUs (AMD EPYC)."]}